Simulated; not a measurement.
{"formula": "Fr2AsCl5", "space_group": "I4mm", "property": "orbital make-up of the electronic states", "method": {"name": "r²SCAN+rVV10, with Löwdin's projections of the states", "program": "our DFT code", "known_error": "In our tests on 61 crystals, our DFT code and VASP agreed within 0.05 eV on a centre and 1 point on a share nine times in ten, but another choice of orbitals often changes a share by 10 to 60% of itself, and typically moves a centre by 0.1 eV, or by 0.3 for an early metal's d and 0.7 for a metal's p."}, "notes": ["Our DFT code projects the states on free atoms' orbitals, made orthogonal by Löwdin's method, and our own script averages over energy, so counts and shares are approximate.", "A shell's centre is the mean energy of the middle 80% of its filled states, over all its element's atoms, and its marks are the means around their 10% and 90% points. Its count includes its share of the bonds, so a formally empty shell has one too.", "Energies are from the valence-band top, and states are counted down to −17 eV. A shell may have gaps between its marks, so its centre is a mean and needn't be a level. Weight in a distant band can pull a mark far out, and the centre too.", "The shares of the highest filled and the lowest empty state are means over any states that are degenerate with them. Those within 0.3 eV can differ, since a flatter band nearby can outweigh that state.", "The rest of the states lies in shells that aren't named, such as most elements' outer s, or in no orbital, as between the atoms. Most metals' empty p shells aren't projected on, so their neighbours' counts and shares take in part of that weight.", "The values leave out spin–orbit coupling.", "The remaining notes are on the crystal's structure and ground state.", "Nearly all the compounds of Fr from which the hull is built are copies of like elements' compounds, so a missing competing phase is likelier than usual.", "The gap of a halide in r²SCAN+rVV10 is typically 25 to 35% too narrow, by our tests."], "values": {"filled_shells": {"As 4s": {"electrons_per_atom": 1.9, "centre_eV": -9.23, "lower_mark_eV": -15.6, "upper_mark_eV": -0.5}, "As 4p": {"electrons_per_atom": 2.3, "centre_eV": null, "lower_mark_eV": null, "upper_mark_eV": -3.0}, "Cl 3p": {"electrons_per_atom": 5.5, "centre_eV": -1.81, "lower_mark_eV": -4.2, "upper_mark_eV": -0.8}}, "shares_within_0.3_eV_of_the_valence_band_top_percent": {"Cl 3p": 78, "As 4s": 16, "As 4p": 5, "the rest": 2}, "shares_within_0.3_eV_of_the_conduction_band_bottom_percent": {"As 4p": 53, "Cl 3p": 28, "As 4s": 3, "the rest": 16}, "shares_of_the_highest_filled_state_percent": {"Cl 3p": 79, "As 4s": 16, "As 4p": 4, "the rest": 1}, "shares_of_the_lowest_empty_state_percent": {"As 4p": 51, "Cl 3p": 27, "As 4s": 4, "the rest": 18}}, "structure": {"cell": {"a": 7.686, "c": 9.461}, "sites": [["Fr", "4b", 0, 0.5, 0], ["As", "2a", 0, 0, 0.2427], ["Cl", "2a", 0, 0, 0.0088], ["Cl", "8c", 0.2301, 0.2301, 0.2499]], "relaxed_in": "r²SCAN+rVV10", "starting_structure": "a guess, made by putting other elements into another crystal's structure, with its cell estimated from like compounds, by learned potentials and a fit to DFT's volumes"}, "ground_state": {"method": "r²SCAN+rVV10", "program": "our DFT code", "energy_above_hull_meV_per_atom": 40, "magnetic_order": "none"}, "notes_on_the_results": {"notes": ["Part of As 4p lies far down, among the s bands, which pull its lower mark down to −14.3 eV, and can pull its centre too, which comes out at −5.06 eV, so neither is given as a value."]}, "run_times": {"this_property": ["Our DFT code, r²SCAN+rVV10 single point with density of states (8 atoms, 5×5×5 k-mesh, 10×10×10 k-mesh for the density of states): 32 s on 16 vCPUs (Intel Xeon)."]}}